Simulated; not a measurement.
{"subject": "Diffusion of H as an interstitial along the Σ3 (112)[1-10] symmetric tilt boundary of RhAl (CsCl type)", "series": ["Interstitials diffusing along the Σ3 (112)[1-10] symmetric tilt boundary of RhAl (CsCl type), in which the moving element changes", "Diffusion of H as an interstitial along grain boundaries of RhAl (CsCl type), in which the boundary changes"], "method": "Plane-wave PAW r²SCAN, at a cutoff of 510 eV, with no spin–orbit coupling, zero-point energy, tunnelling or entropy. The periodic cell has 192 sites and one defect, 9.9 Å from its images. Its size is fixed, as are the atoms at its second boundary, 14.8 Å away. The perfect crystal's cell has 128 sites, and meshes that are about as dense. A learned potential proposed the defect's forms and the hops between them, some of several atoms at once, within about 4.5 Å of the boundary. An optimiser of ours then relaxed on r²SCAN's forces the forms that might be lowest, and the forms and saddles of the lowest routes, aiming at 0.03 eV/Å, on 4 k-points and with a Gaussian smearing of 0.25 eV. Those runs had no spin. Hops in which atoms pass from site to site in a ring round the cell, or that take an antisite about half its width from the rest of the defect, were left out. Each relaxed hop was traced from end to end, in steps that move no atom by more than about 0.7 Å, so a short one may have no points but its ends and its top. No frequencies were calculated. Each energy is a single point on 22 k-points, with a search for lower electronic states, extrapolated from a smearing of 0.15 eV. There the program solves a few k-points and interpolates to the rest, and the search's trials take a coarser mesh. The other methods are such single points on r²SCAN's deciding structures, on 22 k-points, scaled to their own volume of RhAl: PBEsol (480 eV, lengths × 0.9977) and RPBE (480 eV, lengths × 1.0142). Lengths, charges and moments are r²SCAN's. A route is a chain of hops that carries H on without end, at least partly along the named direction, and its migration barrier is its highest point over that defect's lowest form. Each migration barrier counts from the lowest state in its own cell, so where the boundary binds the mover it can have a higher one than the crystal and still carry more.", "known_errors": "In random cases without a gap, a second search, twice as hard and on another potential, changed the easiest direction's value by 0.03 eV on average (2% of the mean value), and by over 0.1 eV in 4 of 32, and the other direction's by 0.02 eV on average (1% of the mean value), and by over 0.1 eV in 3 of 32. In tests, mostly of metals' grain boundaries, a new search in a cell of about twice the area changed the easiest direction's value by 0.15 eV on average (8% of the mean value), and by over 0.1 eV in 7 of 12, and the other direction's by 0.13 eV on average (6% of the mean value), and by over 0.1 eV in 3 of 11. One ordered boundary or interface at 0 K isn't a real one, which is more disordered and has many routes.", "lab_check": "Too few measurements could be compared to pass or fail our migration barriers in conducting compounds. The mean error of r²SCAN was 1.56 eV for 3 loosely measured activation energies of guests in films of TiN (205% of their size, with all of ours too high). Such measurements disagree widely, and a film may have open gaps between its grains.", "clean_boundary": {"method": "r²SCAN", "crystal": "CsCl type", "sigma": 3, "disorientation_deg": 60.0, "energy_J_m2": 0.646, "excess_volume_A": 0.18, "work_of_separation_J_m2": 3.93, "roomiest_hole_radius_A": 1.9, "roomiest_hole_radius_in_the_bulk_A": 1.67, "repeat_in_coincidence_cells": 1, "found_by": "A search of 1,212 trials on interatomic potentials, ranked by the learned PET-MAD, varied the grains' slide, the boundary's number of atoms and its repeat, at the crystal's composition. r²SCAN relaxed the lowest candidates, and this is the lowest of those that ended soundly, or the simplest that ties with it."}, "in_the_perfect_crystal": [{"defect": "H as an interstitial", "searched": {"PET-MAD": {"starts": 19, "forms": 1, "paths": 6}, "r²SCAN": {"forms": 1, "paths": 1}}, "forms": [{"form": "A", "H": {"neighbours_A": {"Rh": [1.63, 1.63]}, "next_atom_beyond_those_A": 2.13, "Voronoi_volume_A3": 7.5, "Bader_charge_e": -0.4}, "over_the_lowest_form_eV": {"r²SCAN": 0.0}}], "main_hops": [{"hop": 1, "between_forms": ["A", "A"], "atoms_that_move_A": [["H", 2.11]], "H_at_the_top": {"neighbours_A": {"Rh": [1.65, 2.12, 2.12], "Al": [1.77, 1.77]}, "next_atom_beyond_those_A": 2.61, "Voronoi_volume_A3": 7.6, "Bader_charge_e": -0.56}, "top_over_its_two_ends_eV": {"r²SCAN": [0.34, 0.34]}, "top_over_the_lowest_form_eV": {"r²SCAN": 0.34}}], "lowest_route_in_any_direction": {"hops_in_a_repeat": 2, "repeat_A": 2.98, "highest_hop": 1, "migration_barrier_eV": {"r²SCAN": 0.34, "PBEsol": 0.35, "RPBE": 0.34}}}], "at_the_boundary": [{"defect": "H as an interstitial", "searched": {"PET-MAD": {"starts": 80, "forms": 9, "paths": 142}, "r²SCAN": {"forms": 5, "paths": 6, "further_tops_looked_at": 7}}, "forms": [{"form": "A", "H": {"height_A": 0.0, "neighbours_A": {"Rh": [1.69, 1.69]}, "next_atom_beyond_those_A": 2.17, "Voronoi_volume_A3": 8.3, "Bader_charge_e": -0.38}, "over_the_lowest_form_eV": {"r²SCAN": 0.0}}, {"form": "B", "H": {"height_A": 0.0, "neighbours_A": {"Rh": [1.75, 1.75, 1.8], "Al": [1.94]}, "next_atom_beyond_those_A": 2.68, "Voronoi_volume_A3": 8.4, "Bader_charge_e": -0.34}, "over_the_lowest_form_eV": {"r²SCAN": 0.19}}, {"form": "C", "H": {"height_A": 0.97, "neighbours_A": {"Rh": [1.66, 1.71], "Al": [1.89, 1.91]}, "next_atom_beyond_those_A": 2.59, "Voronoi_volume_A3": 8.0, "Bader_charge_e": -0.5}, "over_the_lowest_form_eV": {"r²SCAN": 0.64}}, {"form": "D", "H": {"height_A": 1.31, "neighbours_A": {"Rh": [1.66, 1.71], "Al": [1.87, 1.89]}, "next_atom_beyond_those_A": 2.64, "Voronoi_volume_A3": 8.2, "Bader_charge_e": -0.5}, "over_the_lowest_form_eV": {"r²SCAN": 0.65}}, {"form": "E", "H": {"height_A": 0.0, "neighbours_A": {"Rh": [1.6], "Al": [1.84, 1.84, 1.91]}, "next_atom_beyond_those_A": 2.79, "Voronoi_volume_A3": 8.4, "Bader_charge_e": -0.74}, "over_the_lowest_form_eV": {"r²SCAN": 0.79}}], "main_hops": [{"hop": 1, "between_forms": ["A", "B"], "atoms_that_move_A": [["H", 1.58]], "H_at_the_top": {"height_A": 0.0, "neighbours_A": {"Rh": [1.65, 1.65], "Al": [1.79]}, "next_atom_beyond_those_A": 2.36, "Voronoi_volume_A3": 9.1, "Bader_charge_e": -0.4}, "top_over_its_two_ends_eV": {"r²SCAN": [0.36, 0.16]}, "top_over_the_lowest_form_eV": {"r²SCAN": 0.36}}, {"hop": 2, "between_forms": ["C", "C"], "atoms_that_move_A": [["H", 0.76]], "H_at_the_top": {"height_A": 1.03, "neighbours_A": {"Rh": [1.65, 1.68], "Al": [1.9]}, "next_atom_beyond_those_A": 2.19, "Voronoi_volume_A3": 7.9, "Bader_charge_e": -0.45}, "top_over_its_two_ends_eV": {"r²SCAN": [0.02, 0.02]}, "top_over_the_lowest_form_eV": {"r²SCAN": 0.65}}, {"hop": 3, "between_forms": ["A", "D"], "atoms_that_move_A": [["H", 1.7]], "H_at_the_top": {"height_A": 0.84, "neighbours_A": {"Rh": [1.6, 2.17], "Al": [1.8, 1.82]}, "next_atom_beyond_those_A": 2.65, "Voronoi_volume_A3": 8.5, "Bader_charge_e": -0.56}, "top_over_its_two_ends_eV": {"r²SCAN": [0.77, 0.12]}, "top_over_the_lowest_form_eV": {"r²SCAN": 0.77}}, {"hop": 4, "between_forms": ["C", "D"], "atoms_that_move_A": [["H", 1.31]], "H_at_the_top": {"height_A": 1.04, "neighbours_A": {"Rh": [1.7, 2.11, 2.12], "Al": [1.79, 1.81]}, "next_atom_beyond_those_A": 2.83, "Voronoi_volume_A3": 8.2, "Bader_charge_e": -0.57}, "top_over_its_two_ends_eV": {"r²SCAN": [0.23, 0.22]}, "top_over_the_lowest_form_eV": {"r²SCAN": 0.87}}, {"hop": 5, "between_forms": ["E", "D"], "atoms_that_move_A": [["H", 1.73]], "H_at_the_top": {"height_A": 1.04, "neighbours_A": {"Rh": [1.7, 2.11, 2.13], "Al": [1.79, 1.81]}, "next_atom_beyond_those_A": 2.83, "Voronoi_volume_A3": 8.2, "Bader_charge_e": -0.57}, "top_over_its_two_ends_eV": {"r²SCAN": [0.07, 0.22]}, "top_over_the_lowest_form_eV": {"r²SCAN": 0.87}}, {"hop": 6, "between_forms": ["B", "E"], "atoms_that_move_A": [["H", 2.37]], "H_at_the_top": {"height_A": 0.0, "neighbours_A": {"Rh": [1.57], "Al": [1.74, 1.74]}, "next_atom_beyond_those_A": 2.41, "Voronoi_volume_A3": 8.9, "Bader_charge_e": -0.69}, "top_over_its_two_ends_eV": {"r²SCAN": [0.72, 0.12]}, "top_over_the_lowest_form_eV": {"r²SCAN": 0.91}}], "lowest_route_along_[1-10]": {"hops_in_a_repeat": 5, "repeat_A": {"[1-10]": 4.21, "[11-1]": 0.0}, "highest_hop": 4, "migration_barrier_eV": {"r²SCAN": 0.87, "PBEsol": 0.85, "RPBE": 0.8}}, "lowest_route_along_[11-1]": {"hops_in_a_repeat": 4, "repeat_A": {"[1-10]": 0.0, "[11-1]": 5.16}, "highest_hop": 6, "migration_barrier_eV": {"r²SCAN": 0.91, "PBEsol": 0.95, "RPBE": 0.86}}}], "result": {"in the perfect crystal": {"migration_barrier_eV": {"r²SCAN": 0.34, "PBEsol": 0.35, "RPBE": 0.34}}, "along [1-10]": {"migration_barrier_eV": {"r²SCAN": 0.87, "PBEsol": 0.85, "RPBE": 0.8}}, "along [11-1]": {"migration_barrier_eV": {"r²SCAN": 0.91, "PBEsol": 0.95, "RPBE": 0.86}}, "segregation_energy_eV_negative_if_bound": {"r²SCAN": -1.02, "PBEsol": -0.97, "RPBE": -0.93}, "easiest_top_over_the_lowest_state_in_the_perfect_crystal_eV": {"r²SCAN": -0.15, "PBEsol": -0.12, "RPBE": -0.12}, "easiest_direction_less_the_perfect_crystal_eV": {"r²SCAN": 0.53, "PBEsol": 0.49, "RPBE": 0.46}, "agreement": "The methods agree on the sign. In r²SCAN, PBEsol and RPBE the migration barrier is higher along the boundary. They span 0.07 eV, or 13% of the largest.", "with_the_segregation_energy_counted": {"about": "That difference plus the segregation energy is the change in the activation energy of the flux that this defect carries, while it's dilute and in equilibrium with the perfect crystal. A strongly bound one soon fills its sites, and then gains less. Another defect may carry more.", "easiest_direction_less_the_perfect_crystal_eV": {"r²SCAN": -0.49, "PBEsol": -0.48, "RPBE": -0.46}, "agreement": "The methods agree on the sign. In r²SCAN, PBEsol and RPBE that flux has a lower activation energy along the boundary. They span 0.03 eV, or 6% of the largest."}, "log10_rates": {"about": "The common logarithm of (kT/h) exp(−E/kT), per second, with that migration barrier as E. The prefactor is assumed, and entropies and correlation are left out, so it may be off by a few powers of ten. It's for a defect that is already there.", "at_100_C": {"easiest direction": {"r²SCAN": 1.1, "PBEsol": 1.4, "RPBE": 2.1, "spread": 1.0}, "perfect crystal": {"r²SCAN": 8.3, "PBEsol": 8.2, "RPBE": 8.3, "spread": 0.1}}, "at_400_C": {"easiest direction": {"r²SCAN": 6.6, "PBEsol": 6.8, "RPBE": 7.2, "spread": 0.6}, "perfect crystal": {"r²SCAN": 10.6, "PBEsol": 10.5, "RPBE": 10.6, "spread": 0.1}}}}, "structures": {"of": "H as an interstitial, at the boundary, relaxed in r²SCAN", "cell_A": [[8.4246, 5.159, 0.0], [-8.4246, 5.159, 0.0], [0.0, 0.0, 29.5467]], "boundary_at_z_A": 14.77, "symbols": "Al Rh Al Rh Rh Al Al Rh Al Rh Rh Al Al Rh Al Rh Rh Al Al Rh Al Rh Rh Al Al Rh Al Rh Al Rh Al Rh Al Rh Rh Al Rh Al Rh Al Rh Al Rh Al Al Rh Al Rh Al Rh Al Rh Al Rh Al Rh Al Rh Rh Al Rh Al Rh Al Rh Al Al Rh Al Rh Al Rh Al Rh Al Rh Rh Al Rh Al Rh Al Rh Al Rh Al Al Rh Al Rh Al Rh Al Rh Al Rh Al Rh Al Rh Rh Al Rh Al Rh Al Rh Al Al Rh Al Rh Al Rh Al Rh Al Rh Rh Al Rh Al Rh Al Rh Al Rh Al Al Rh Al Rh Al Rh Al Rh Al Rh Al Rh Al Rh Rh Al Rh Al Rh Al Rh Al Al Rh Al Rh Al Rh Al Rh Al Rh Rh Al Rh Al Rh Al Rh Al Rh Al Al Rh Al Rh Al Rh Al Rh Al Rh Al Rh Al Rh Rh Al Rh Al Rh Al Rh Al H", "lowest_form_A": [[-2.11, 5.2, 0.0], [-2.11, 7.79, 0.0], [-4.21, 6.93, 1.34], [-4.21, 9.49, 1.37], [-4.21, 9.49, 28.17], [-4.21, 6.93, 28.21], [2.11, 0.04, 0.0], [2.11, 2.63, 0.0], [0.0, 1.77, 1.34], [0.0, 4.33, 1.37], [0.0, 4.33, 28.17], [0.0, 1.77, 28.21], [2.11, 5.2, 0.0], [2.11, 7.79, 0.0], [0.0, 6.93, 1.34], [0.0, 9.49, 1.37], [0.0, 9.49, 28.17], [0.0, 6.93, 28.21], [6.32, 5.2, 0.0], [6.32, 7.79, 0.0], [4.21, 6.93, 1.34], [4.21, 9.49, 1.37], [4.21, 9.49, 28.17], [4.21, 6.93, 28.21], [-2.1, 8.62, 2.48], [-2.11, 6.05, 2.51], [-4.21, 5.18, 3.72], [-4.21, 7.75, 3.77], [-2.1, 6.89, 4.94], [-2.1, 9.47, 4.95], [-4.21, 8.61, 6.17], [-4.21, 6.02, 6.17], [-2.1, 5.16, 7.38], [-2.1, 7.74, 7.38], [-4.21, 9.46, 8.59], [-4.21, 6.88, 8.59], [-2.1, 6.01, 9.81], [-2.1, 8.6, 9.82], [-4.21, 7.74, 10.99], [-4.21, 10.31, 11.04], [-2.1, 9.43, 12.26], [-2.11, 6.87, 12.28], [-4.22, 6.0, 13.39], [-4.2, 8.56, 13.43], [-2.1, 10.28, 14.77], [-2.11, 7.7, 14.77], [-4.2, 8.56, 16.12], [-4.22, 6.0, 16.16], [-2.11, 6.87, 17.27], [-2.1, 9.43, 17.29], [-4.21, 10.31, 18.51], [-4.21, 7.73, 18.56], [-2.1, 8.6, 19.73], [-2.1, 6.01, 19.74], [-4.21, 6.88, 20.95], [-4.21, 9.46, 20.96], [-2.1, 5.16, 22.17], [-2.1, 7.74, 22.17], [-4.21, 6.02, 23.38], [-4.21, 8.61, 23.38], [-2.1, 9.47, 24.6], [-2.1, 6.89, 24.61], [-4.21, 7.75, 25.77], [-4.21, 5.18, 25.82], [-2.1, 6.05, 27.04], [-2.1, 8.62, 27.07], [2.11, 3.46, 2.48], [2.11, 0.9, 2.51], [0.0, 0.02, 3.72], [0.0, 2.59, 3.77], [2.11, 1.73, 4.94], [2.11, 4.31, 4.95], [0.0, 3.45, 6.17], [0.0, 0.86, 6.17], [2.11, 0.0, 7.38], [2.11, 2.58, 7.38], [0.0, 4.3, 8.59], [0.0, 1.71, 8.59], [2.11, 0.85, 9.81], [2.11, 3.44, 9.82], [0.01, 2.57, 10.98], [0.01, 5.14, 11.02], [2.11, 4.27, 12.26], [2.11, 1.7, 12.28], [0.01, 0.82, 13.39], [0.01, 3.35, 13.41], [2.19, 5.12, 14.77], [2.11, 2.55, 14.77], [0.01, 3.35, 16.14], [0.01, 0.82, 16.15], [2.11, 1.7, 17.26], [2.11, 4.27, 17.29], [0.0, 5.14, 18.53], [0.01, 2.57, 18.56], [2.11, 3.44, 19.73], [2.11, 0.85, 19.74], [0.0, 1.71, 20.96], [0.0, 4.3, 20.96], [2.11, 0.0, 22.17], [2.11, 2.58, 22.17], [0.0, 0.86, 23.38], [0.0, 3.45, 23.38], [2.11, 4.31, 24.6], [2.11, 1.73, 24.61], [0.0, 2.59, 25.77], [0.0, 0.02, 25.82], [2.11, 0.9, 27.04], [2.11, 3.46, 27.07], [2.11, 8.62, 2.48], [2.11, 6.05, 2.51], [0.0, 5.18, 3.72], [0.0, 7.75, 3.77], [2.11, 6.89, 4.94], [2.11, 9.47, 4.95], [0.0, 8.61, 6.17], [0.0, 6.02, 6.17], [2.11, 5.16, 7.38], [2.11, 7.74, 7.38], [0.0, 9.46, 8.59], [0.0, 6.88, 8.59], [2.11, 6.01, 9.81], [2.11, 8.6, 9.82], [0.01, 7.74, 10.99], [0.01, 10.3, 11.04], [2.11, 9.43, 12.26], [2.13, 6.87, 12.28], [0.01, 6.01, 13.34], [0.01, 8.56, 13.43], [2.12, 10.28, 14.77], [2.13, 7.7, 14.77], [0.01, 8.56, 16.11], [0.01, 6.01, 16.21], [2.13, 6.87, 17.27], [2.11, 9.43, 17.29], [0.01, 10.3, 18.51], [0.01, 7.74, 18.56], [2.11, 8.6, 19.73], [2.11, 6.01, 19.74], [0.0, 6.88, 20.95], [0.0, 9.46, 20.96], [2.11, 5.16, 22.17], [2.11, 7.74, 22.17], [0.0, 6.02, 23.38], [0.0, 8.61, 23.38], [2.11, 9.47, 24.6], [2.11, 6.89, 24.61], [0.0, 7.75, 25.77], [0.0, 5.18, 25.82], [2.11, 6.05, 27.04], [2.11, 8.62, 27.07], [6.32, 8.62, 2.48], [6.32, 6.05, 2.51], [4.21, 5.18, 3.72], [4.21, 7.75, 3.77], [6.32, 6.89, 4.94], [6.32, 9.47, 4.95], [4.22, 8.61, 6.17], [4.22, 6.02, 6.17], [6.32, 5.16, 7.38], [6.32, 7.74, 7.38], [4.22, 9.46, 8.59], [4.22, 6.88, 8.59], [6.32, 6.01, 9.81], [6.32, 8.6, 9.82], [4.22, 7.74, 10.99], [4.22, 10.31, 11.04], [6.33, 9.43, 12.26], [6.33, 6.86, 12.28], [4.23, 6.0, 13.39], [4.22, 8.55, 13.43], [6.25, 10.28, 14.77], [6.34, 7.71, 14.77], [4.22, 8.55, 16.12], [4.23, 6.0, 16.16], [6.33, 6.86, 17.26], [6.33, 9.43, 17.29], [4.22, 10.31, 18.51], [4.22, 7.73, 18.56], [6.32, 8.6, 19.73], [6.32, 6.01, 19.74], [4.22, 6.88, 20.96], [4.22, 9.46, 20.96], [6.32, 5.16, 22.17], [6.32, 7.74, 22.17], [4.22, 6.02, 23.38], [4.22, 8.61, 23.38], [6.32, 9.47, 24.6], [6.32, 6.89, 24.61], [4.21, 7.75, 25.77], [4.21, 5.18, 25.82], [6.32, 6.05, 27.04], [6.32, 8.62, 27.07], [-0.01, 5.12, 14.77]], "top_of_the_easiest_route_A": [[-2.11, 5.2, 0.0], [-2.11, 7.79, 0.0], [-4.21, 6.93, 1.34], [-4.21, 9.49, 1.37], [-4.21, 9.49, 28.17], [-4.21, 6.93, 28.21], [2.11, 0.04, 0.0], [2.11, 2.63, 0.0], [0.0, 1.77, 1.34], [0.0, 4.33, 1.37], [0.0, 4.33, 28.17], [0.0, 1.77, 28.21], [2.11, 5.2, 0.0], [2.11, 7.79, 0.0], [0.0, 6.93, 1.34], [0.0, 9.49, 1.37], [0.0, 9.49, 28.17], [0.0, 6.93, 28.21], [6.32, 5.2, 0.0], [6.32, 7.79, 0.0], [4.21, 6.93, 1.34], [4.21, 9.49, 1.37], [4.21, 9.49, 28.17], [4.21, 6.93, 28.21], [-2.11, 8.62, 2.48], [-2.11, 6.05, 2.51], [-4.21, 5.17, 3.72], [-4.21, 7.74, 3.77], [-2.11, 6.88, 4.94], [-2.11, 9.46, 4.95], [-4.21, 8.6, 6.17], [-4.21, 6.01, 6.17], [-2.11, 5.15, 7.38], [-2.1, 7.73, 7.38], [-4.21, 9.44, 8.59], [-4.21, 6.86, 8.59], [-2.11, 6.0, 9.81], [-2.1, 8.57, 9.82], [-4.21, 7.71, 10.99], [-4.2, 10.29, 11.04], [-2.1, 9.4, 12.26], [-2.09, 6.84, 12.3], [-4.2, 5.98, 13.39], [-4.18, 8.53, 13.43], [-2.1, 10.28, 14.78], [-2.1, 7.7, 14.78], [-4.19, 8.58, 16.12], [-4.2, 6.02, 16.15], [-2.09, 6.89, 17.26], [-2.09, 9.45, 17.29], [-4.2, 10.33, 18.52], [-4.2, 7.76, 18.56], [-2.09, 8.62, 19.73], [-2.1, 6.03, 19.74], [-4.2, 6.89, 20.95], [-4.2, 9.48, 20.96], [-2.1, 5.18, 22.17], [-2.1, 7.76, 22.17], [-4.21, 6.03, 23.38], [-4.2, 8.62, 23.38], [-2.1, 9.48, 24.6], [-2.1, 6.9, 24.61], [-4.21, 7.76, 25.78], [-4.21, 5.18, 25.82], [-2.1, 6.06, 27.04], [-2.1, 8.62, 27.07], [2.11, 3.46, 2.48], [2.11, 0.89, 2.51], [0.0, 0.01, 3.72], [-0.0, 2.58, 3.77], [2.11, 1.72, 4.94], [2.11, 4.3, 4.95], [-0.0, 3.44, 6.17], [0.0, 0.85, 6.17], [2.11, -0.01, 7.38], [2.11, 2.57, 7.38], [0.0, 4.28, 8.59], [0.0, 1.7, 8.58], [2.11, 0.83, 9.81], [2.11, 3.41, 9.81], [0.0, 2.55, 10.98], [-0.0, 5.12, 11.03], [2.12, 4.24, 12.24], [2.11, 1.67, 12.28], [0.0, 0.78, 13.39], [-0.15, 3.25, 13.39], [2.24, 5.24, 14.93], [2.1, 2.58, 14.75], [0.0, 3.44, 16.12], [0.01, 0.87, 16.15], [2.12, 1.73, 17.25], [2.12, 4.29, 17.3], [0.01, 5.17, 18.51], [0.02, 2.6, 18.56], [2.12, 3.46, 19.73], [2.12, 0.87, 19.73], [0.01, 1.74, 20.96], [0.01, 4.32, 20.96], [2.11, 0.02, 22.17], [2.12, 2.6, 22.17], [0.01, 0.88, 23.38], [0.01, 3.46, 23.38], [2.11, 4.32, 24.6], [2.11, 1.74, 24.61], [0.0, 2.6, 25.77], [0.0, 0.02, 25.82], [2.11, 0.9, 27.04], [2.11, 3.46, 27.07], [2.11, 8.62, 2.48], [2.11, 6.05, 2.51], [0.0, 5.17, 3.72], [0.0, 7.74, 3.77], [2.11, 6.88, 4.94], [2.11, 9.46, 4.95], [0.0, 8.59, 6.17], [0.0, 6.01, 6.17], [2.11, 5.15, 7.38], [2.11, 7.72, 7.38], [0.0, 9.44, 8.59], [0.0, 6.86, 8.59], [2.11, 5.99, 9.82], [2.11, 8.58, 9.82], [0.01, 7.7, 11.0], [0.0, 10.28, 11.04], [2.11, 9.41, 12.26], [2.12, 6.85, 12.29], [0.04, 5.93, 13.4], [0.0, 8.49, 13.43], [2.12, 10.31, 14.78], [2.12, 7.73, 14.78], [0.01, 8.59, 16.12], [0.02, 6.02, 16.17], [2.12, 6.9, 17.28], [2.12, 9.46, 17.29], [0.01, 10.33, 18.51], [0.01, 7.76, 18.56], [2.12, 8.62, 19.73], [2.12, 6.03, 19.74], [0.01, 6.9, 20.96], [0.01, 9.48, 20.96], [2.11, 5.18, 22.17], [2.11, 7.76, 22.17], [0.01, 6.03, 23.38], [0.01, 8.62, 23.38], [2.11, 9.48, 24.6], [2.11, 6.9, 24.61], [0.0, 7.76, 25.77], [0.0, 5.18, 25.82], [2.11, 6.06, 27.04], [2.11, 8.62, 27.07], [6.32, 8.62, 2.48], [6.32, 6.05, 2.51], [4.21, 5.17, 3.72], [4.21, 7.74, 3.77], [6.32, 6.88, 4.94], [6.32, 9.46, 4.95], [4.21, 8.6, 6.17], [4.21, 6.01, 6.17], [6.32, 5.15, 7.38], [6.32, 7.73, 7.38], [4.21, 9.44, 8.59], [4.21, 6.86, 8.59], [6.32, 5.99, 9.81], [6.32, 8.58, 9.82], [4.21, 7.71, 10.99], [4.21, 10.29, 11.04], [6.3, 9.41, 12.25], [6.3, 6.82, 12.28], [4.22, 5.98, 13.4], [4.21, 8.54, 13.43], [6.33, 10.29, 14.78], [6.3, 7.7, 14.78], [4.22, 8.59, 16.12], [4.26, 6.03, 16.19], [6.35, 6.89, 17.28], [6.33, 9.45, 17.29], [4.22, 10.33, 18.51], [4.23, 7.76, 18.56], [6.33, 8.62, 19.73], [6.33, 6.03, 19.74], [4.22, 6.9, 20.96], [4.22, 9.48, 20.96], [6.33, 5.18, 22.17], [6.33, 7.76, 22.17], [4.22, 6.03, 23.38], [4.22, 8.62, 23.38], [6.32, 9.48, 24.6], [6.32, 6.9, 24.61], [4.22, 7.76, 25.77], [4.22, 5.18, 25.82], [6.32, 6.06, 27.04], [6.32, 8.62, 27.07], [1.29, 4.26, 13.73]]}, "run_times": ["search for forms and paths on the learned potential PET-MAD (193 atoms): 1,676 s on 16 vCPUs (AMD EPYC).", "r²SCAN relaxations of forms, paths and saddles in the DFT code, 14 runs (193 atoms): 82 to 1,017 s each on 16 vCPUs (AMD EPYC, Intel Xeon).", "search for forms and paths on the learned potential PET-MAD, 7 runs (129 to 193 atoms): 4 to 1,282 s each on 8 vCPUs (AMD EPYC, Intel Xeon).", "r²SCAN single point, with a search for lower electronic states, in the DFT code, 13 runs (129 to 193 atoms): 32 to 87 s each on one H100.", "PBEsol stresses of the perfect crystal, for its lattice, in the DFT code (2 atoms): 10 s on 16 vCPUs (AMD EPYC).", "PBEsol single point, with a search for lower electronic states, in the DFT code, 8 runs (128 to 193 atoms): 21 to 35 s each on one H100.", "RPBE stresses of the perfect crystal, for its lattice, in the DFT code (2 atoms): 8 s on 16 vCPUs (AMD EPYC).", "RPBE single point, with a search for lower electronic states, in the DFT code, 8 runs (128 to 193 atoms): 22 to 40 s each on one H100.", "r²SCAN single point, with a search for lower electronic states, in the DFT code, 2 runs (128 to 192 atoms): 904 to 2,092 s each on 16 vCPUs (Intel Xeon).", "r²SCAN relaxations of forms, paths and saddles in the DFT code, 2 runs (129 atoms): 364 to 1,815 s each on 8 vCPUs (Intel Xeon)."]}